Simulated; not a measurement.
{"series": "Wet etching by HF with H₃O⁺, with 3 further water molecules: SiOH with three bridges to a siloxane cage", "what_changes": "the cage", "about": "These values are gathered from the members' own records, and the series may have further members that aren't given here. A pair of members is compared in the methods that have both. The methods disagree on it if two put it in opposite orders, each by more than any stated margin, and it's otherwise too close to tell if one is within that margin. Signs are counted likewise. A percentage is null where the mean size is within the margin. Agreement between methods doesn't show that they're right.", "quantities": [{"quantity": "the free-energy barrier at 25 °C, in kJ/mol, as the largest rise from the separate reactants, their complex or an intermediate", "methods_and_checks": ["Each cluster is a free molecule, whose name gives the bond that breaks after a dash, or as atoms 1 and 2 of its SMILES, and one step's rate isn't a film's etch rate. The functionals' values are def2-TZVPD single points by PySCF 2.15.1, in SMD water unless another continuum is named, on B3LYP-D4's structures, which a learned potential proposed, and with B3LYP-D4's vibrations. Any CCSD(T) is Psi4 1.11's DLPNO, with MP2's correction to the basis limit and ωB97M-V's solvation. The separate reactants are the cluster alone, and the etchant with its waters, each at 1 mol/L but for water, which is pure. Every method's barrier is along the path whose top is the lowest found by ωB97M-V, though it may start from a minimum beside that path, and every method's highest free energy is on that same path, which needn't be the lowest by the other methods. These calculations missed their check against measurements. ωB97M-V's barriers are 13 kJ/mol (17%) off on average for molecules in water, and order 49 of 53 clearly different pairs rightly, but its differences are about as far off as the measured ones are large. Against films' etch rates it's 27 kJ/mol (30%) off for Si, Ge and their compounds, and 44 (54%) too low for metals' oxides. It orders only 24 of 35 clear pairs of films rightly, and wrongly makes nitride faster than silica in dilute HF, and Ge slower than Si in H₂O₂.", "The etchant's parts start together, and the cost of bringing them together from a dilute bath is left out."], "members": [{"member": "Si(OH)–O at a corner of the cage Si₄O₆, whose other corners bear H", "note": "Associative. Its zero leaves out the coming together of HF and H₃O⁺ from a dilute bath, whose free energy is +21 kJ/mol by ωB97M-V at 1 mol/L, from three waters round each.", "ωB97M-V": 48.6, "PBE0-D3(BJ)": 50.0, "r²SCAN-D4": 44.4, "LC-ωPBE-D3(BJ)": 50.4, "ωB97M-V in C-PCM": 64.0}, {"member": "Si(OH)–O at a corner of the prism Si₆O₉, on the edge between its two triangles, whose other corners bear H", "note": "Associative. Its zero leaves out the coming together of HF and H₃O⁺ from a dilute bath, whose free energy is +21 kJ/mol by ωB97M-V at 1 mol/L, from three waters round each.", "ωB97M-V": 69.2, "PBE0-D3(BJ)": 71.4, "r²SCAN-D4": 67.2, "LC-ωPBE-D3(BJ)": 70.9, "ωB97M-V in C-PCM": 75.4}, {"member": "Si(OH)–O at a bridgehead of the cage Si(OSiH₂O)₃SiH", "note": "Associative. Its zero leaves out the coming together of HF and H₃O⁺ from a dilute bath, whose free energy is +21 kJ/mol by ωB97M-V at 1 mol/L, from three waters round each.", "ωB97M-V": 69.9, "PBE0-D3(BJ)": 74.3, "r²SCAN-D4": 69.0, "LC-ωPBE-D3(BJ)": 73.8, "ωB97M-V in C-PCM": 81.8}, {"member": "Si(OH)–O at a corner of the cube Si₈O₁₂, whose other corners bear H", "note": "Associative. Its zero leaves out the coming together of HF and H₃O⁺ from a dilute bath, whose free energy is +21 kJ/mol by ωB97M-V at 1 mol/L, from three waters round each.", "ωB97M-V": 71.5, "PBE0-D3(BJ)": 78.2, "r²SCAN-D4": 72.7, "LC-ωPBE-D3(BJ)": 77.5, "ωB97M-V in C-PCM": 85.8}], "agreement": {"margin": 4.0, "all methods": {"on_each_member's_sign": {"agree": 4, "disagree": 0}, "on_each_pair's_order": {"agree": 3, "disagree": 0, "too_close_to_tell": 3}}, "PBE0-D3(BJ) against ωB97M-V": {"on_each_member's_sign": {"agree": 4, "disagree": 0}, "on_each_pair's_order": {"agree": 3, "disagree": 0, "too_close_to_tell": 3}, "mean_difference": 3.67, "mean_absolute_difference_as_percent_of_the_mean_size": 5.7, "mean_absolute_difference_in_changes_between_members_as_percent_of_their_mean_size": 26.1}, "r²SCAN-D4 against ωB97M-V": {"on_each_member's_sign": {"agree": 4, "disagree": 0}, "on_each_pair's_order": {"agree": 3, "disagree": 0, "too_close_to_tell": 3}, "mean_difference": -1.48, "mean_absolute_difference_as_percent_of_the_mean_size": 3.2, "mean_absolute_difference_in_changes_between_members_as_percent_of_their_mean_size": 24.9}, "LC-ωPBE-D3(BJ) against ωB97M-V": {"on_each_member's_sign": {"agree": 4, "disagree": 0}, "on_each_pair's_order": {"agree": 3, "disagree": 0, "too_close_to_tell": 3}, "mean_difference": 3.35, "mean_absolute_difference_as_percent_of_the_mean_size": 5.2, "mean_absolute_difference_in_changes_between_members_as_percent_of_their_mean_size": 21.6}, "ωB97M-V in C-PCM against ωB97M-V": {"on_each_member's_sign": {"agree": 4, "disagree": 0}, "on_each_pair's_order": {"agree": 3, "disagree": 0, "too_close_to_tell": 3}, "mean_difference": 11.9, "mean_absolute_difference_as_percent_of_the_mean_size": 18.4, "mean_absolute_difference_in_changes_between_members_as_percent_of_their_mean_size": 43.2}}}, {"quantity": "the path's highest free energy above the separate reactants at 25 °C, in kJ/mol", "methods_and_checks": ["Each cluster is a free molecule, whose name gives the bond that breaks after a dash, or as atoms 1 and 2 of its SMILES, and one step's rate isn't a film's etch rate. The functionals' values are def2-TZVPD single points by PySCF 2.15.1, in SMD water unless another continuum is named, on B3LYP-D4's structures, which a learned potential proposed, and with B3LYP-D4's vibrations. Any CCSD(T) is Psi4 1.11's DLPNO, with MP2's correction to the basis limit and ωB97M-V's solvation. The separate reactants are the cluster alone, and the etchant with its waters, each at 1 mol/L but for water, which is pure. Every method's barrier is along the path whose top is the lowest found by ωB97M-V, though it may start from a minimum beside that path, and every method's highest free energy is on that same path, which needn't be the lowest by the other methods. These calculations missed their check against measurements. ωB97M-V's barriers are 13 kJ/mol (17%) off on average for molecules in water, and order 49 of 53 clearly different pairs rightly, but its differences are about as far off as the measured ones are large. Against films' etch rates it's 27 kJ/mol (30%) off for Si, Ge and their compounds, and 44 (54%) too low for metals' oxides. It orders only 24 of 35 clear pairs of films rightly, and wrongly makes nitride faster than silica in dilute HF, and Ge slower than Si in H₂O₂.", "The etchant's parts start together, and the cost of bringing them together from a dilute bath is left out."], "members": [{"member": "Si(OH)–O at a corner of the cage Si₄O₆, whose other corners bear H", "ωB97M-V": 48.6, "PBE0-D3(BJ)": 50.0, "r²SCAN-D4": 44.4, "LC-ωPBE-D3(BJ)": 50.4, "ωB97M-V in C-PCM": 64.0}, {"member": "Si(OH)–O at a corner of the prism Si₆O₉, on the edge between its two triangles, whose other corners bear H", "ωB97M-V": 69.2, "PBE0-D3(BJ)": 71.4, "r²SCAN-D4": 67.2, "LC-ωPBE-D3(BJ)": 70.9, "ωB97M-V in C-PCM": 75.4}, {"member": "Si(OH)–O at a bridgehead of the cage Si(OSiH₂O)₃SiH", "ωB97M-V": 69.9, "PBE0-D3(BJ)": 74.3, "r²SCAN-D4": 69.0, "LC-ωPBE-D3(BJ)": 73.8, "ωB97M-V in C-PCM": 81.8}, {"member": "Si(OH)–O at a corner of the cube Si₈O₁₂, whose other corners bear H", "ωB97M-V": 71.5, "PBE0-D3(BJ)": 78.2, "r²SCAN-D4": 72.7, "LC-ωPBE-D3(BJ)": 77.5, "ωB97M-V in C-PCM": 85.8}], "agreement": {"margin": 4.0, "all methods": {"on_each_member's_sign": {"agree": 4, "disagree": 0}, "on_each_pair's_order": {"agree": 3, "disagree": 0, "too_close_to_tell": 3}}, "PBE0-D3(BJ) against ωB97M-V": {"on_each_member's_sign": {"agree": 4, "disagree": 0}, "on_each_pair's_order": {"agree": 3, "disagree": 0, "too_close_to_tell": 3}, "mean_difference": 3.67, "mean_absolute_difference_as_percent_of_the_mean_size": 5.7, "mean_absolute_difference_in_changes_between_members_as_percent_of_their_mean_size": 26.1}, "r²SCAN-D4 against ωB97M-V": {"on_each_member's_sign": {"agree": 4, "disagree": 0}, "on_each_pair's_order": {"agree": 3, "disagree": 0, "too_close_to_tell": 3}, "mean_difference": -1.48, "mean_absolute_difference_as_percent_of_the_mean_size": 3.2, "mean_absolute_difference_in_changes_between_members_as_percent_of_their_mean_size": 24.9}, "LC-ωPBE-D3(BJ) against ωB97M-V": {"on_each_member's_sign": {"agree": 4, "disagree": 0}, "on_each_pair's_order": {"agree": 3, "disagree": 0, "too_close_to_tell": 3}, "mean_difference": 3.35, "mean_absolute_difference_as_percent_of_the_mean_size": 5.2, "mean_absolute_difference_in_changes_between_members_as_percent_of_their_mean_size": 21.6}, "ωB97M-V in C-PCM against ωB97M-V": {"on_each_member's_sign": {"agree": 4, "disagree": 0}, "on_each_pair's_order": {"agree": 3, "disagree": 0, "too_close_to_tell": 3}, "mean_difference": 11.9, "mean_absolute_difference_as_percent_of_the_mean_size": 18.4, "mean_absolute_difference_in_changes_between_members_as_percent_of_their_mean_size": 43.2}}}]}